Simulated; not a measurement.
{"formula": "LaRuPtGe2", "space_group": "P4/nmm", "property": "orbital make-up of the electronic states", "method": {"name": "r²SCAN, with Löwdin's projections of the states", "program": "our DFT code", "known_error": "In our tests on 61 crystals, our DFT code and VASP agreed within 0.05 eV on a centre and 1 point on a share nine times in ten, but another choice of orbitals often changes a share by 10 to 60% of itself, and typically moves a centre by 0.1 eV, or by 0.3 for an early metal's d and 0.7 for a metal's p."}, "notes": ["Our DFT code projects the states on free atoms' orbitals, made orthogonal by Löwdin's method, and our own script averages over energy, so counts and shares are approximate.", "A shell's centre is the mean energy of the middle 80% of its filled states, over all its element's atoms, and its marks are the means around their 10% and 90% points. Its count includes its share of the bonds, so a formally empty shell has one too.", "Energies are from the Fermi level, and states are counted down to −12 eV, or −17 for La 5d, Ge 4s and Ge 4p. A shell may have gaps between its marks, so its centre is a mean and needn't be a level. Weight in a distant band can pull a mark far out, and the centre too.", "Densities of states are of both spins, and are converged to about 5%, except beside narrow peaks and in dips. Those at the Fermi level are averaged over about 0.1 eV, so beside a steep edge they take in its tail.", "The rest of the states lies in shells that aren't named, such as most elements' outer s, or in no orbital, as between the atoms. Most metals' empty p shells aren't projected on, so their neighbours' counts and shares take in part of that weight.", "The d shell of La is wide enough to take in part of the neighbours' states, so its weight in the filled states and at the Fermi level can be too high.", "The f shell of La is empty in the free atom, so its count is mixed in from other states, and its weight in the filled states and at the Fermi level depends much on the projection.", "These states are calculated without spin–orbit coupling, which would split Pt 5d."], "structure": {"origin_choice": 2, "cell": {"a": 4.383, "c": 9.892}, "sites": [["La", "2c", 0.25, 0.25, 0.2467], ["Ru", "2a", 0.75, 0.25, 0], ["Pt", "2c", 0.25, 0.25, 0.6264], ["Ge", "2b", 0.75, 0.25, 0.5], ["Ge", "2c", 0.25, 0.25, 0.8851]], "relaxed_in": "r²SCAN", "starting_structure": "a guess, made by putting other elements into another crystal's structure, and relaxing or resizing it with learned potentials"}, "values": {"filled_shells": {"La 5d": {"electrons_per_atom": 2.0, "centre_eV": -2.79, "lower_mark_eV": -8.1, "upper_mark_eV": -0.4}, "La 4f": {"electrons_per_atom": 0.2, "centre_eV": -1.74, "lower_mark_eV": -5.0, "upper_mark_eV": -0.2}, "Ru 4d": {"electrons_per_atom": 7.5, "centre_eV": -2.04, "lower_mark_eV": -4.3, "upper_mark_eV": -0.7}, "Pt 5d": {"electrons_per_atom": 8.9, "centre_eV": -3.96, "lower_mark_eV": -5.8, "upper_mark_eV": -2.0}, "Ge 4s": {"electrons_per_atom": 1.4, "centre_eV": -9.06, "lower_mark_eV": -10.8, "upper_mark_eV": -3.6}, "Ge 4p": {"electrons_per_atom": 2.7, "centre_eV": -3.54, "lower_mark_eV": -6.5, "upper_mark_eV": -0.7}}, "states_at_the_fermi_level_per_eV_per_atom": 0.42, "mean_states_per_eV_per_atom_in_ranges_from_the_fermi_level": {"−1.5 to 0 eV": 0.77, "−0.3 to 0 eV": 0.42, "0 to 0.3 eV": 0.38, "0 to 1.5 eV": 0.4}, "shares_at_the_fermi_level_percent": {"Ge 4p": 31, "La 5d": 22, "Ru 4d": 20, "Pt 5d": 11, "Ge 4s": 5, "La 4f": 4, "the rest": 7}, "states_at_the_fermi_level_per_eV_per_atom_of_its_element": {"La 5d": 0.46, "La 4f": 0.086, "Ru 4d": 0.42, "Pt 5d": 0.24, "Ge 4s": 0.057, "Ge 4p": 0.33}}, "ground_state": {"method": "r²SCAN", "program": "our DFT code", "energy_above_hull_meV_per_atom": 3, "magnetic_order": "none"}, "notes_on_the_results": {"notes": ["Within 1.5 eV of the Fermi level the density of states, per eV and atom and averaged over about 0.1 eV, is highest (1.09) at −1.35 eV. Within 1.5 eV of the Fermi level it is lowest (0.32) at +0.60 eV."]}, "run_times": {"this_property": ["Our DFT code, r²SCAN single point with density of states (10 atoms, 256 k-points, 1,575-point k-mesh for the density of states): 20 s on 16 vCPUs (AMD EPYC)."]}}